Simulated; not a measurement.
{"property": "binding of a point defect to a dislocation", "host": "Zr", "host_structure": "hcp", "dislocation": "prismatic ⟨a⟩ edge dislocation", "burgers_vector": "1/3⟨11-20⟩, 3.18 Å long", "line": "[0001]", "glide_plane": "{1-100}", "defect": "Re in place of Zr", "series": ["Substitutes for Zr, and its vacancy, at the prismatic ⟨a⟩ edge dislocation in Zr, by defect", "Re in place of Zr at the dislocations of Zr, by dislocation", "Substitutional Re at the prismatic ⟨a⟩ edge dislocation in hcp elements, by host"], "definition": "The defect's energy in the perfect crystal less that at its best place found at the core, each over the same cell without it, so that a positive value means attraction. The defect is defined by the atoms added and removed, and may take any shape.", "cell": "A periodic cell of 648 atoms, 10.2 Å long along the line, has two straight dislocations of opposite sign. Each lies 25 Å from the nearest other, and the cell was strained to cancel its mean normal stresses across the line, which leaves shear stresses of up to 0.1 GPa. Like dislocations repeat every 43 Å on a glide plane, which makes a split or spread core narrower than a lone one. One dislocation takes the defect.", "method": "Plane-wave PAW DFT in our DFT code, at 0 K, with no vibrations or spin–orbit coupling. Every run has a cutoff of 330 eV (the middle of its fade, and below the program's default for many elements) and Gaussian smearing of 0.25 eV. PBEsol relaxed the structures, at its own lattice. The values in r²SCAN and RPBE are single points on those, scaled to each one's own volume. Each supercell's energy follows our DFT code's search for lower electronic states, magnetic ones included. The reference is a perfect supercell of 256 atoms with the same length along the line. Forces are under 0.02 eV/Å, with the atoms over 13 Å across the line from the defect held, on a 1×1×2 k-mesh that is shifted by a quarter step. Half-shifted meshes of 2×2×6 and 3×3×6 in the two cells, run from the same moments with no new search, change PBEsol's binding by +0.01 eV, which is added to each method's value. They also decide between places within 0.08 eV.", "search": "At the core the learned potential PET-MAD made 47 relaxations, from unlike sites and from random leaps. DFT relaxed 4 structures: the lowest of those and some sites picked for their strain or bonding. The perfect crystal was searched likewise, with 1 in DFT.", "known_errors": "This kind of calculation narrowly missed its check against measurements. r²SCAN gave 9 of 13 bindings within a factor of 1.5 (median error 18%), while H in Al, N in Fe, O in Ta and Ag in Al were 36 to 70% too weak. Differences between like cases had 13 of 16 signs right, but a median error of 53%, where 50% was allowed. That covers only the hosts Al, Fe, Ni, Cu, Ag, Ta and W. In a test with embedded-atom potentials, this cell bound a vacancy 27% more strongly in Mg and 57% more strongly in Zr than a cell over twice as wide. In 5 DFT repeats, a line at least half as long again changed the binding by 0.015 eV (3%) on average. In 11 random cases, a search twice as wide and from another seed changed none by over 0.03 eV (3%). On nine bindings in Al, Cu, Mo and W, eight of them in smaller cells, r²SCAN in VASP differed by 0.012 eV (2%) on average, and by at most 0.035 eV (9%). On 27 in Al, Nb and Ta it differed by 0.029 eV (4%) on average, and most for Fe, whose moments differed too: by 0.12 eV (14%) in Ta, and by 0.23 eV in Nb, where our DFT code found no binding. In 58 tests of r²SCAN, PBEsol and RPBE on small cells, these settings gave forces within 0.5% of those at 600 eV with the default cores.", "binding_energy_eV": {"PBEsol": 1.22, "r²SCAN": 1.58, "RPBE": 1.43}, "agreement": "All find attraction. They span 0.36 eV, or 26% of their mean size.", "by_place": {"about": "PBEsol's binding at each unlike place that it relaxed, on the relaxations' mesh, plus the finer meshes' change of the best place's binding. So the other rows can be 0.1 eV off.", "columns": ["x from the core's middle (Å)", "y", "the clean site's volume (% over the crystal's)", "nearest atoms", "binding (eV)"], "rows": [[0.5, -1.5, -4.2, "8 Zr at 2.62–2.91 Å", 1.22], [19.3, 2.6, 0.0, "10 Zr at 2.77–3.43 Å", 0.13, "between the dislocations"], [1.4, 1.5, 9.0, "8 Zr at 2.68–3.33 Å", -0.08]]}, "structures_in_PBEsol": {"about": "Of the main states. Atoms are given in Å from the guest, with z along the line, and at the core y normal to {1-100}. The crystal's nearest neighbours are 3.17 Å apart. A Löwdin charge depends on its basis, and suits only a comparison of the two places.", "clean_core": {"atoms_unlike_the_crystal's_by_common_neighbour_analysis_in_5.12_ang_of_line": {"other": 16}}, "at_the_core": {"ang_from_the_core's_middle": 1.6, "side": "the extra half-plane's (compressed)", "clean_site's_Voronoi_volume_percent_over_the_crystal's": -4.2, "nearest_atoms": "8 Zr at 2.62–2.91 Å", "ang_off_its_site": 0.41, "host_atoms_that_moved_over_0.3_bonds": 0, "Lowdin_charge_e": 0.02, "moment_added_to_the_cell_muB": 0.0, "atoms": ["Re 0.00 0.00 0.00", "Zr -2.62 0.03 0.00", "Zr 2.75 0.06 0.00", "Zr 0.56 2.80 0.00", "Zr 0.55 -1.46 2.39", "Zr 0.55 -1.46 -2.39", "Zr -1.06 -2.70 0.00", "Zr -1.04 1.27 -2.39", "Zr -1.04 1.27 2.40", "Zr 1.99 -2.85 0.00", "Zr 1.87 1.32 2.75", "Zr 1.87 1.32 -2.75", "Zr -2.51 -1.55 -2.56", "Zr -2.51 -1.55 2.56", "Zr -2.79 3.03 0.00", "Zr 3.47 -1.65 2.53", "Zr 3.47 -1.65 -2.53"]}, "in_the_perfect_crystal": {"nearest_atoms": "10 Zr at 2.78–3.36 Å", "ang_off_its_site": 0.46, "host_atoms_that_moved_over_0.3_bonds": 0, "Lowdin_charge_e": 0.08, "moment_added_to_the_cell_muB": 0.0, "atoms": ["Re 0.00 0.00 0.00", "Zr -2.77 -0.24 0.00", "Zr -1.18 2.52 0.00", "Zr 0.52 1.49 2.42", "Zr 0.52 1.49 -2.42", "Zr -1.03 -1.20 -2.42", "Zr -1.04 -1.20 2.42", "Zr 1.63 -2.65 0.00", "Zr 3.11 -0.07 0.00", "Zr -1.28 -3.10 0.00", "Zr 2.04 2.67 0.00", "Zr 2.02 -1.17 2.62", "Zr 2.02 -1.17 -2.62", "Zr -2.69 1.55 2.55", "Zr -2.69 1.55 -2.55", "Zr 3.64 1.64 2.58", "Zr 3.64 1.64 -2.58", "Zr 0.41 -3.97 2.58"]}}, "run_times": ["PBEsol relaxation of the host alone in the dipole's cell, with a search for lower electronic states, in our DFT code (648 atoms): 279 s on one H100.", "a search of a defect's sites and shapes, with the learned potential PET-MAD, 2 runs (256 to 648 atoms): 117 to 278 s each on 16 vCPUs (AMD EPYC 9755).", "PBEsol relaxation of the defect in the dipole's cell, with a search for lower electronic states, in our DFT code, 4 runs (648 atoms): 223 to 240 s each on one H100.", "PBEsol single point of the host alone in the dipole's cell, on a finer mesh, in our DFT code (648 atoms): 116 s on one H100.", "PBEsol single point of the defect in the dipole's cell, on a finer mesh, in our DFT code (648 atoms): 94 s on one H100.", "r²SCAN single point of the defect in the dipole's cell, with a search for lower electronic states, in our DFT code (648 atoms): 467 s on one H100.", "r²SCAN single point of the host alone in the dipole's cell, with a search for lower electronic states, in our DFT code (648 atoms): 447 s on one H100.", "RPBE single point of the defect in the dipole's cell, with a search for lower electronic states, in our DFT code (648 atoms): 207 s on one H100.", "RPBE single point of the host alone in the dipole's cell, with a search for lower electronic states, in our DFT code (648 atoms): 210 s on one H100.", "PBEsol relaxation of the host alone in the perfect supercell, with a search for lower electronic states, in our DFT code (256 atoms): 39 s on one H100.", "PBEsol relaxation of the defect in the perfect supercell, with a search for lower electronic states, in our DFT code (256 atoms): 63 s on one H100.", "PBEsol single point of the host alone in the perfect supercell, on a finer mesh, in our DFT code (256 atoms): 26 s on one H100.", "PBEsol single point of the defect in the perfect supercell, on a finer mesh, in our DFT code (256 atoms): 31 s on one H100.", "r²SCAN single point of the defect in the perfect supercell, with a search for lower electronic states, in our DFT code (256 atoms): 73 s on one H100.", "r²SCAN single point of the host alone in the perfect supercell, with a search for lower electronic states, in our DFT code (256 atoms): 64 s on one H100.", "RPBE single point of the defect in the perfect supercell, with a search for lower electronic states, in our DFT code (256 atoms): 41 s on one H100.", "RPBE single point of the host alone in the perfect supercell, with a search for lower electronic states, in our DFT code (256 atoms): 40 s on one H100."]}